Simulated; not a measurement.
{"formula": "La2Pd6Ge", "space_group": "R-3m", "property": "plasma frequency and Fermi velocity", "method": {"name": "r²SCAN", "program": "The DFT code and BoltzTraP2 26.3.1", "known_error": "In our tests on 28 metals, its plasma frequencies missed the measured ones by 13% in the median and were mostly too high, most of all in the magnets Fe and FeSn, at 1.7 and 2.6 times the measured."}, "notes": ["BoltzTraP2 interpolated the bands from 366 irreducible k-points. The sums over the Fermi surface are at 300 K, without spin–orbit coupling. The plasma frequency is Drude's, unscreened. All electrons are taken to have one mean free path λ, which isn't calculated. Correlations that make electrons heavier are left out."], "caution": "The crystal's structure or ground state is in some doubt; see the notes after the results.", "values": {"plasma_frequency_eV": 3.78, "rms_fermi_velocity_1e5_m_per_s": 5.24, "resistivity_times_mean_free_path_1e-16_ohm_m2": 19.4, "lowest_plasma_frequency_eV": 3.2, "highest_plasma_frequency_eV": 4.74, "resistivity_times_mean_free_path_along_best_axis_1e-16_ohm_m2": 13.2, "resistivity_times_mean_free_path_along_worst_axis_1e-16_ohm_m2": 25.5}, "structure": {"cell": {"a": 5.794, "c": 17.687}, "sites": [["La", "6c", 0, 0, 0.2666], ["Pd", "18h", 0.1622, 0.8378, 0.5639], ["Ge", "3a", 0, 0, 0]], "relaxed_in": "r²SCAN", "starting_structure": "a guess, made by putting other elements into another crystal's structure, and relaxing or resizing it with learned potentials"}, "ground_state": {"method": "r²SCAN", "program": "dft", "energy_above_hull_meV_per_atom": 3, "magnetic_order": "none"}, "notes_on_the_results": {"notes": ["The plasma frequency is 3.20 eV in the ab plane and 4.74 along c, with a root mean square of 3.78. On their own k-mesh, these sums have 0.38 states per eV and atom at the Fermi level.", "The resistivity times λ is 25.5 × 10⁻¹⁶ Ω m² in the ab plane and 13.2 along c, with a harmonic mean of 19.4.", "The remaining notes are on the crystal's structure and ground state.", "Learned potentials relaxed some other structures of this formula and put them higher, and DFT didn't calculate them, so one may still be lower."]}, "run_times": {"this_property": ["r²SCAN single point with band energies (9 atoms, 320 k-points, bands at 55 k-points): 21 s on 4 vCPUs (AMD EPYC).", "r²SCAN single point with band energies, 4 runs (9 atoms, 320 k-points): from 16 s (bands at 165 k-points) to 21 s (bands at 320 k-points) on 16 vCPUs (AMD EPYC), summing to 71 s.", "BoltzTraP2, band interpolation and Boltzmann transport, 3 runs (9 atoms, 4 bands): from 4 s (55 irreducible k-points) to 7 s (366 irreducible k-points) on 4 vCPUs (Intel Xeon), summing to 15 s.", "Together these used 21 vCPU-minutes."]}}